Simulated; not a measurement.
{"series": "Pairs of Zn on a site of Ga with a defect on a site of Sb in zinc-blende GaSb, at the charge 0", "what_changes": "the partner", "about": "These values are gathered from the members' own records, and the series may have further members that aren't given here. A pair of members is compared in the methods that have both. The methods disagree on it if two put it in opposite orders, each by more than any stated margin, and it's otherwise too close to tell if one is within that margin. Signs are counted likewise. A percentage is null where the mean size is within the margin. Agreement between methods doesn't show that they're right.", "quantities": [{"quantity": "the relaxation volume, in Å³", "methods_and_checks": ["Plane-wave PAW DFT, from supercells' stresses, with each method on its own lattice. Against measurements, and as a share of their mean size, HSE06 missed the volumes of 12 dopants in Si, Ge, GaAs and diamond by 20% on average, the pressure shifts of 16 levels in Si, Ge, GaAs and InP by 19%, and the traceless dipoles of 6 defects in Si and diamond by 26%, with every clear sign right. Most of those levels' shifts are largely the band's own. No other host was checked, and so no oxide or nitride."], "members": [{"member": "Te on a site of Sb", "HSE06": 1.8, "DD-r²SCAN": 1.4, "r²SCAN": 1.2}, {"member": "a vacancy of Sb", "HSE06": -14.7, "DD-r²SCAN": -16.0, "r²SCAN": -16.5}], "agreement": {"margin": 0.7, "all methods": {"on_each_member's_sign": {"agree": 2, "disagree": 0}, "on_each_pair's_order": {"agree": 1, "disagree": 0}}, "DD-r²SCAN against HSE06": {"on_each_member's_sign": {"agree": 2, "disagree": 0}, "on_each_pair's_order": {"agree": 1, "disagree": 0}, "mean_difference": -0.85, "mean_absolute_difference_as_percent_of_the_mean_size": 10.3, "mean_absolute_difference_in_changes_between_members_as_percent_of_their_mean_size": 5.5}, "r²SCAN against HSE06": {"on_each_member's_sign": {"agree": 2, "disagree": 0}, "on_each_pair's_order": {"agree": 1, "disagree": 0}, "mean_difference": -1.2, "mean_absolute_difference_as_percent_of_the_mean_size": 14.5, "mean_absolute_difference_in_changes_between_members_as_percent_of_their_mean_size": 7.3}}}]}